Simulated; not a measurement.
{"reaction": "NbHCp2 + HCl → NbH2Cp2Cl", "what": "Oxidative addition in the gas: the metal inserts into the Cl–H bond of HCl.", "abbreviations": {"Cp": "cyclopentadienyl, C5H5"}, "about": "One reaction of two uncharged molecules in the gas. The first is a precursor for atomic layer or chemical vapour deposition, a fragment of one or the product of its earlier exchanges, and the other a co-reactant, etchant, by-product or radical that it may meet. Such reactions run where doses overlap, and are only analogues of those on a surface. The reaction was listed by rule, so the same pair may react faster in another way, and its molecules may never have been made. Each is taken as a monomer, though some, such as BH3 and many of Al's, dimerise. Formulas show which atoms are joined, and no multiple bonds.", "method": {"program": "PySCF 2.15.1, in Gaussian basis sets with density fitting. Elements beyond Kr have scalar-relativistic core potentials, and lighter ones no relativity.", "search": "The learned potential OrbMol-v2 searched each molecule's shapes, conformers and spins. It sought the path from random guesses with the bonds half made, and by drawing the free molecules together, and followed each saddle down on both sides. Isomers of one complex are taken to interconvert freely.", "structures": "The lowest few forms of each molecule and the lowest path's saddles were relaxed in ωB97X-D3(BJ), in def2-TZVP with def2-SVP on C and H. So were that path's intermediates, and the reactants' complex and the deepest one where the potential binds them by over 34 kJ/mol, in one whole spin. That functional also gave the harmonic vibrations (by finite differences), the dipoles, the Mayer bond orders and the Hirshfeld charges, whose free atoms are spherical, spin-restricted Hartree–Fock ones.", "energies": "Single points on those structures in def2-TZVPD, with no counterpoise correction. ωB97M-V is the main method, and each molecule has the spin that is lowest in it. Open shells are unrestricted, and so is a singlet saddle, pair's complex or molecule with a partly filled d shell, where ωB97X-D3(BJ) finds that lower. Those states were tested for stability only in that functional, from which the others start. The d⁰ molecules of Cr, Ru and Os were tested too, unless a doubt says otherwise, but are taken as open shells only where all four functionals prefer that by 8 kJ/mol or more, since exact exchange favours it. Other singlet molecules are restricted and untested. r²SCAN has no exact exchange, and usually puts barriers too low. Spin–orbit coupling is left out, but for the levels of free O, OH and halogen atoms, which are from separate first-order PBE0 runs in our DFT code.", "thermal_terms": "Ideal gases at 1 bar, of rigid rotors with unscaled harmonic vibrations, each in one conformer. The entropy of modes under about 100 cm⁻¹ is damped by Grimme's formula. All the methods share these terms.", "rates": "Transition-state theory from the free reactants over each saddle, with Eckart's tunnelling. That is in series with their meeting, as hard spheres 5 Å across, and with the products' parting, by detailed balance with such a meeting (or for a single product, with its falling apart at kT/h). They're forward rates, in the limit of high pressure, with any complex in a steady state. An error of 10 kJ/mol changes one eightfold at 300 °C. The shared entropies' error can be tenfold too, and isn't in the spread."}, "known_errors": ["Against measurements on small molecules, ωB97M-V missed three of our five marks. Its reaction enthalpies are off by 7 kJ/mol on average (8%) in 27 cases with no transition metal, which passed, and by 20 (24%) in 14 with one, which missed. Its 16 rates of abstraction are off threefold on average, which passed. Its 12 other rates are off twentyfold, and their changes between like cases by 106%, which missed. The worst are its only two of transition metals: Ti(NMe2)4 with NH3 is ten million times too slow, for no known reason, and Fe(CO)4 with H2, which changes spin, 20,000 times too fast. Its 20 activation energies are off by 7 kJ/mol (42%), which missed. In that order CCSD(T), which lacks that Ti case, is off by 6%, 16%, elevenfold, eightfold and 21%. Four more cases have no calculated rate. Nearly all the rates are of silanes and germanes, and none is of Mo, W, Ru, Rh or Ir, nor of an exchange between centres, a silylation, an addition to an oxo or a transfer of O.", "In 47 random cases with a rate, most of them small, a separate search from other random starts gave one over ten times higher in 1 (2%), by 300,000 times, and over ten times lower in 2.", "DFT refines only the potential's lowest saddle for a stage, unless that fails. "], "molecules": {"NbHCp2": {"spin": "triplet", "other_spins_over_it_kJ_mol": {"singlet, as one determinant that mixes spins (⟨S²⟩ is 1.00 in ωB97M-V), so the pure spin's gap can be twice this": {"ωB97M-V": 26.4, "PW6B95-D3(BJ)": 23.9, "PBE0-D3(BJ)": 23.8, "r²SCAN-D4": 21.6}}, "charges_e": ["Nb +0.39"], "dipole_D": 1.77, "symmetry_number": 2}, "HCl": {"spin": "singlet", "reacting_bonds": ["Cl–H 1.28 Å, order 0.99"], "charges_e": ["Cl -0.13"], "dipole_D": 1.26, "symmetry_number": 1}, "NbH2Cp2Cl": {"spin": "singlet", "reacting_bonds": ["Nb–Cl 2.50 Å, order 0.84", "Nb–H 1.69 Å, order 0.81"], "charges_e": ["Nb +0.50"], "dipole_D": 5.44, "symmetry_number": 1}}, "the_parted_bond_in_the_product": "Cl–H 3.77 Å, order 0.00", "reaction_enthalpy_at_298_K_kJ_mol": {"ωB97M-V": -148.8, "PW6B95-D3(BJ)": -161.5, "PBE0-D3(BJ)": -154.7, "r²SCAN-D4": -162.4, "range": "13.6 kJ/mol, 9% of their mean size", "signs": "agree"}, "of_which_zero_point_kJ_mol": 15.6, "reaction_entropy_at_298_K_J_mol_K": -164.8, "ωB97M-V_reaction_free_energy_at_1_bar_kJ_mol": {"100 °C": -87.3, "200 °C": -70.7, "300 °C": -54.0, "400 °C": -37.5}, "paths": [{"whole_spin": "singlet", "tries": 88, "path": "The lowest found. A lower one may exist.", "stages": [{"no_barrier": "On the potential the free reactants can fall together into the product with no barrier. ωB97X-D3(BJ) single points at 23 places on that approach, from +36 to -175 kJ/mol over those molecules in their lowest spins, show none over 4 kJ/mol, though one between two of them wouldn't show, and that functional and basis tend to bind more than ωB97M-V does."}]}, {"whole_spin": "triplet", "tries": 184, "path": "The lowest found, which DFT didn't confirm whole, so it has no rate. A lower one may exist.", "stages": [{"no_saddle_in_DFT": "The potential has one between the reactants' complex and the product. DFT converged one from it, but its descents didn't reach those minima.", "electronic_energy_of_the_potentials_saddle_over_the_free_reactants_kJ_mol": {"ωB97M-V": 175.3, "PW6B95-D3(BJ)": 152.1, "PBE0-D3(BJ)": 159.4, "r²SCAN-D4": 144.8, "range": "30.5 kJ/mol, 19% of their mean size", "signs": "agree"}}], "lowest_complexes_found": [{"what": "the reactants' complex", "enthalpy_over_the_free_reactants_at_298_K_kJ_mol": {"ωB97M-V": -29.4, "PW6B95-D3(BJ)": -30.9, "PBE0-D3(BJ)": -37.9, "r²SCAN-D4": -36.8, "range": "8.5 kJ/mol, 25% of their mean size", "signs": "agree"}, "entropy_at_298_K_J_mol_K": -119.2, "parting": ["Cl–H 1.33 Å, order 0.83"], "forming": ["Nb–Cl 3.80 Å, order 0.09", "Nb–H 2.65 Å, order 0.08"], "charge_on_the_first_reactants_atoms_e": 0.12, "spin_on_them": 1.96}]}], "rates": {"whole_spin": "singlet", "no_saddle": "The methods enter only by the reaction's free energy, so their agreement says nothing of the rate's error.", "°C": [100, 200, 300, 400], "log10_rate_constant_cm3_per_molecule_and_s": {"hard spheres": [-9.4, -9.4, -9.3, -9.3]}, "ωB97M-V_log10_chance_per_collision": [0.0, 0.0, 0.0, 0.0], "ωB97M-V_limited_at_300_°C_by": "the reactants' meeting, so this is only a ceiling, and the need to line up can make the real rate far lower"}, "doubts": ["A single product has to lose its energy in collisions, so at a reactor's low pressure the rate can be far lower, or the product may fall apart in another way.", "Some of these results are doubtful; see the notes after them."], "notes_on_the_results": {"doubts": ["The rate is the singlet path's, which the reactants in their lowest spins can reach only by a change of spin. That crossing wasn't calculated, and can make it far slower.", "The product's values are for its lowest isomer, whose new ligands are 127° apart. The path may end in a higher isomer that has them side by side, and no way between the two was sought."]}, "run_times": ["search over shapes, conformers and spins, with the learned potential OrbMol-v2, 3 runs (2 to 24 atoms): 10 to 306 s each on 4 vCPUs (AMD EPYC).", "ωB97X-D3(BJ) relaxations and vibrations, and single points in four functionals, in PySCF, 2 runs (22 to 24 atoms): 4,392 to 5,531 s each on 8 vCPUs (AMD EPYC, Intel Xeon).", "ωB97X-D3(BJ) relaxations and vibrations, and single points in four functionals, in PySCF (2 atoms): 8 s on 4 vCPUs (AMD EPYC).", "search for a reaction's path, with the learned potential OrbMol-v2, 3 runs (24 atoms): 848 to 1,037 s each on 16 vCPUs (AMD EPYC).", "ωB97X-D3(BJ) single points along a path, in PySCF (24 atoms): 1,491 s on 8 vCPUs (AMD EPYC).", "ωB97X-D3(BJ) saddle search and vibrations, and single points in four functionals, in PySCF (24 atoms): 18,198 s on 8 vCPUs (AMD EPYC).", "ωB97X-D3(BJ) relaxation of a complex, its vibrations, and single points in four functionals, in PySCF (24 atoms): 5,424 s on 8 vCPUs (AMD EPYC)."]}